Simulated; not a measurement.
{"formula": "La6Sb4O12Se3", "space_group": "Fd-3m", "property": "phonon spectrum", "method": {"name": "harmonic phonons by finite displacements in r²SCAN", "program": "The DFT code for the forces and phonopy 4.13 for the interpolation, with our own scripts for the force constants and sums", "known_error": "In our tests of r²SCAN on insulators without moments, the highest optical frequency at Γ, without any longitudinal shift, was typically 1.3% from the measured one (91 crystals) and the entropy at 298 K 1.2% (62), with nine in ten within about 6 and 4%, but one soft polar mode was 30% too low."}, "notes": ["The force constants are from frozen waves at 2 distinct wavevectors, on a superlattice that is at least 15 Å across.", "The LO–TO splitting is from Born charges and ε∞ found by perturbation theory with r²SCAN.", "The sums over the modes are given whether or not the crystal survives to each temperature, and leave out anharmonicity and thermal expansion.", "An instability between the calculated wavevectors could be missed, as could a weak one to a uniform strain.", "The Debye temperature is that of a Debye spectrum with the same mean frequency, and can lie far from the usual one, which rests on the sound waves.", "The dispersion's lines are in the reciprocal axes of the conventional cell, and run from Γ up to the wave that doubles the primitive cell. A point with * is interpolated, which is least sure for the lowest branches, and can make a real mode imaginary. At ζ = 0 the longitudinal modes have their shift for that direction. Only the lowest and the highest modes are listed, and … stands for the rest.", "The values leave out spin–orbit coupling.", "The remaining notes are on the crystal's structure and ground state.", "The gap in r²SCAN is typically 20 to 30% too narrow, by our tests."], "structure": {"origin_choice": 2, "cell": {"a": 15.487}, "sites": [["La", "48f", 0.3247, 0.125, 0.125], ["Sb", "32e", 0.2856, 0.2856, 0.2856], ["O", "96g", 0.0317, 0.0317, 0.8444], ["Se", "8a", 0.125, 0.125, 0.125], ["Se", "16d", 0.5, 0.5, 0.5]], "relaxed_in": "r²SCAN", "starting_structure": "a guess, made by putting other elements into another crystal's structure, and relaxing or resizing it with learned potentials"}, "values": {"has_imaginary_modes": false, "highest_frequency_cm-1": 654, "optical_frequencies_at_gamma_cm-1": [13, 13, 43, 43, 43, 50, 50, 50, 67, 67, 68, 68, 68, 68, 68, 68, 71, 71, 71, 84, 84, 84, 87, 90, 90, 90, 92, 92, 92, 96, 96, 96, 98, 98, 121, 121, 121, 121, 121, 121, 128, 128, 128, 133, 138, 140, 140, 140, 146, 146, 152, 152, 154, 154, 154, 155, 155, 155, 156, 156, 164, 164, 164, 171, 171, 171, 172, 172, 172, 186, 186, 186, 188, 188, 188, 234, 234, 234, 238, 266, 266, 266, 273, 273, 273, 288, 288, 288, 298, 298, 303, 303, 305, 305, 305, 310, 310, 310, 324, 339, 339, 339, 367, 367, 367, 377, 377, 377, 378, 378, 378, 380, 380, 392, 392, 392, 401, 401, 425, 429, 429, 429, 468, 479, 479, 479, 489, 489, 489, 511, 511, 511, 519, 519, 560, 560, 570, 570, 570, 585, 585, 585, 587, 595, 595, 595, 654], "frequencies_at_zone_boundary_cm-1": {"X": [35, 35, 40, 40, 44, 44, 45, 45, 49, 49, 60, 60, 65, 65, 69, 69, 72, 72, 73, 73, 79, 79, 80, 80, 84, 84, 96, 96, 100, 100, 101, 101, 104, 104, 107, 107, 110, 110, 117, 117, 118, 118, 121, 121, 122, 122, 130, 130, 130, 130, 132, 132, 141, 141, 148, 148, 153, 153, 155, 155, 160, 160, 162, 162, 165, 165, 171, 171, 171, 171, 173, 173, 184, 184, 186, 186, 190, 190, 245, 245, 252, 252, 262, 262, 271, 271, 274, 274, 289, 289, 295, 295, 300, 300, 300, 300, 307, 307, 309, 309, 309, 309, 339, 339, 360, 360, 370, 370, 373, 373, 375, 375, 389, 389, 391, 391, 393, 393, 395, 395, 415, 415, 430, 430, 458, 458, 465, 465, 490, 490, 510, 510, 528, 528, 533, 533, 542, 542, 545, 545, 553, 553, 581, 581, 597, 597, 605, 605, 623, 623]}, "dispersion_cm-1": {"(ζ, 0, 0)": {"ζ = 0": [0, 0, 0, 13, 13, 43, 43, 43, 50, 50, 62, 67, 67, 68, 68, 68, 68, 68, 71, 71, 71, 84, 84, 84, 87, 87, 90, 90, 92, 92, 92, 94, "…", 585, 585, 585, 587, 595, 595, 612, 654], "ζ = 1/2*": [23, 26, 26, 29, 42, 44, 44, 47, 49, 49, 62, 62, 62, 65, 67, 69, 69, 70, 72, 72, 72, "…", 585, 601, 601, 601, 608, 645], "ζ = 1": [35, 35, 40, 40, 44, 44, 45, 45, 49, 49, 60, 60, 65, 65, 69, 69, 72, 72, 73, 73, 79, 79, 80, 80, 84, 84, 96, 96, 100, 100, "…", 553, 553, 581, 581, 597, 597, 605, 605, 623, 623]}, "(ζ, ζ, 0)": {"ζ = 0": [0, 0, 0, 13, 13, 43, 43, 43, 50, 50, 62, 67, 67, 68, 68, 68, 68, 68, 71, 71, 71, 84, 84, 84, 87, 87, 90, 90, 92, 92, 92, 94, "…", 585, 585, 585, 587, 595, 595, 612, 654], "ζ = 1/2*": [30, 32, 34, 38, 43, 44, 45, 45, 49, 54, 56, 59, 60, 61, 65, "…", 597, 597, 609, 617, 638], "ζ = 1": [35, 35, 40, 40, 44, 44, 45, 45, 49, 49, 60, 60, 65, 65, 69, 69, 72, 72, 73, 73, 79, 79, 80, 80, 84, 84, 96, 96, 100, 100, "…", 553, 553, 581, 581, 597, 597, 605, 605, 623, 623]}, "(ζ, ζ, ζ)": {"ζ = 0": [0, 0, 0, 13, 13, 43, 43, 43, 50, 50, 62, 67, 67, 68, 68, 68, 68, 68, 71, 71, 71, 84, 84, 84, 87, 87, 90, 90, 92, 92, 92, 94, "…", 585, 585, 585, 587, 595, 595, 612, 654], "ζ = 1/4*": [22, 22, 23, 23, 42, 44, 44, 44, 49, 49, 59, 59, 62, 67, 67, 69, 70, 70, 71, 73, 73, 82, 84, 84, "…", 588, 588, 593, 596, 596, 617, 648], "ζ = 1/2*": [31, 31, 37, 37, 43, 43, 45, 47, 47, 48, 48, 60, 66, 66, 66, 70, 72, 74, 74, 75, 75, 79, 81, 81, "…", 591, 591, 595, 595, 597, 626, 636]}}, "density_of_states": {"bin_width_cm-1": 40, "percent_of_modes": [2, 12, 13, 13, 12, 1, 6, 10, 2, 9, 4, 3, 3, 5, 4, 2, 0]}, "mean_frequency_cm-1": 255, "mean_frequency_by_element_cm-1": {"La": 131, "Sb": 157, "O": 390, "Se": 92}, "debye_temperature_of_the_mean_frequency_K": 489, "widest_gap_cm-1": 38, "branch_groups": [{"branches": 78, "range_cm-1": [0, 194], "kinetic_energy_percent": {"La": 44, "Sb": 27, "Se": 23}}, {"branches": 24, "range_cm-1": [232, 324], "kinetic_energy_percent": {"O": 96}}, {"branches": 48, "range_cm-1": [338, 654], "kinetic_energy_percent": {"O": 93}}], "zero_point_energy_meV_per_atom": 47.4, "vibrational_free_energy_meV_per_atom": {"50 K": 47, "100 K": 43, "200 K": 27, "298 K": 2, "600 K": -114, "1000 K": -326}, "vibrational_entropy_J_per_K_mol_atoms": {"50 K": 3.7, "100 K": 9.9, "200 K": 20.5, "298 K": 28.5, "600 K": 44.4, "1000 K": 56.8}, "isochoric_heat_capacity_J_per_K_mol_atoms": {"50 K": 6.2, "100 K": 12.0, "200 K": 18.4, "298 K": 21.3, "600 K": 23.9, "1000 K": 24.5}, "isochoric_specific_heat_at_298_K_J_per_g_K": 0.305, "mean_on_site_force_constant_N_per_m": {"La": 171, "Sb": 273, "O": 159, "Se": 56}, "rms_displacement_along_one_axis_at_298_K_Å": {"La": 0.079, "Sb": 0.082, "O": 0.09, "Se": 0.173}, "rms_displacement_along_one_axis_at_0_K_Å": {"La": 0.034, "Sb": 0.035, "O": 0.057, "Se": 0.058}}, "ground_state": {"method": "r²SCAN", "program": "dft", "energy_above_hull_meV_per_atom": 0, "magnetic_order": "none"}, "notes_on_the_results": {"notes": ["The optical frequencies at Γ are without the shift of the longitudinal modes, which takes none above the highest.", "The zone's boundary is listed only where a wave doubles the cell. The softest mode there has 93% of its kinetic energy on Se, and moves the atoms mostly across the wavevector. Se moves furthest."]}, "run_times": {"this_property": ["r²SCAN single point (50 atoms, 32 k-points): 26 s on 4 vCPUs (AMD EPYC).", "r²SCAN single point, 21 runs: from 32 s (50 atoms, 32 k-points) to 4.8 min (100 atoms, 16 k-points) on 16 vCPUs, summing to 33 min.", "r²SCAN DFPT permittivity and Born charges with their ground state (50 atoms, 3×3×3 k-mesh, further k-points of its own for the field's response): 52 s on 16 vCPUs (AMD EPYC).", "phonopy, phonon spectrum and thermal properties from given force constants (50 atoms): 17 s on 4 vCPUs (Intel Xeon).", "phonopy, phonon density of states from given force constants (50 atoms): 4 s on 4 vCPUs (Intel Xeon).", "phonopy, phonon dispersion from given force constants (50 atoms): 3 s on 4 vCPUs (Intel Xeon).", "Together these used 9.2 vCPU-hours."]}}